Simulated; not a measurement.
{"series": "The 180° wall on (100), with the tetragonal pattern kept and the polar layers in register, moving so that each oxygen stays within its own tetrahedron of cations, with Al in place of a cation paired with a vacancy of O, with a charge of +1, at (0, 0, 0) and (0.25, −0.25, 0.25) of the non-polar parent's cell, in a supercell of 192 sites", "what_changes": "the crystal", "about": "These values are gathered from the members' own records, and the series may have further members that aren't given here. A pair of members is compared in the methods that have both. The methods disagree on it if two put it in opposite orders, each by more than any stated margin, and it's otherwise too close to tell if one is within that margin. Signs are counted likewise. A percentage is null where the mean size is within the margin. Agreement between methods doesn't show that they're right.", "quantities": [{"quantity": "the defect's binding energy to the wall, in eV", "methods_and_checks": ["Plane-wave PAW DFT at 0 K in the DFT code. The structures are r²SCAN+rVV10's, and the other methods are single points on those, scaled to their own lattices. No measured binding energy was found. In cells of 1.5 to 2.25 times the area, those of 54 cases in wurtzites changed on average by 7% of their mean size (one more took another form), three in PbTiO₃ by 27% and nine in HfO₂ by 23%."], "members": [{"member": "HfO₂", "note": "From 1 of its places all or part of the flat wall leant or moved, as it relaxed or in the search for lower forms. A free wall's step shifts one domain by 0.7 Å against the other. The fixed cell hinders that, which favours places midway through a step. The clean barrier in this cell is 12% below that of the same wall in its narrowest cell, for equal areas.", "r²SCAN+rVV10": 0.254, "r²SCAN": 0.218, "PBEsol": 0.219, "LDA": 0.25, "HSE06": 0.218}, {"member": "ZrO₂", "note": "Deep in B the defect shifted 1 of the rows beside it by over a third of a reversal. From 3 of its places all or part of the flat wall leant or moved, as it relaxed or in the search for lower forms. A free wall's step shifts one domain by 0.6 Å against the other. The fixed cell hinders that, which favours places midway through a step. The clean barrier in this cell is 16% below that of the same wall in its narrowest cell, for equal areas.", "r²SCAN+rVV10": 0.222, "r²SCAN": 0.171, "PBEsol": 0.184, "LDA": 0.243, "HSE06": 0.149}], "agreement": {"margin": 0.02, "all methods": {"on_each_member's_sign": {"agree": 2, "disagree": 0}, "on_each_pair's_order": {"agree": 0, "disagree": 0, "too_close_to_tell": 1}}, "r²SCAN against r²SCAN+rVV10": {"on_each_member's_sign": {"agree": 2, "disagree": 0}, "on_each_pair's_order": {"agree": 1, "disagree": 0}, "mean_difference": -0.0435, "mean_absolute_difference_as_percent_of_the_mean_size": 18.3, "mean_absolute_difference_in_changes_between_members_as_percent_of_their_mean_size": 46.9}, "PBEsol against r²SCAN+rVV10": {"on_each_member's_sign": {"agree": 2, "disagree": 0}, "on_each_pair's_order": {"agree": 1, "disagree": 0}, "mean_difference": -0.0365, "mean_absolute_difference_as_percent_of_the_mean_size": 15.3, "mean_absolute_difference_in_changes_between_members_as_percent_of_their_mean_size": 9.4}, "LDA against r²SCAN+rVV10": {"on_each_member's_sign": {"agree": 2, "disagree": 0}, "on_each_pair's_order": {"agree": 0, "disagree": 0, "too_close_to_tell": 1}, "mean_difference": 0.0085, "mean_absolute_difference_as_percent_of_the_mean_size": 5.3, "mean_absolute_difference_in_changes_between_members_as_percent_of_their_mean_size": 78.1}, "HSE06 against r²SCAN+rVV10": {"on_each_member's_sign": {"agree": 2, "disagree": 0}, "on_each_pair's_order": {"agree": 1, "disagree": 0}, "mean_difference": -0.0545, "mean_absolute_difference_as_percent_of_the_mean_size": 22.9, "mean_absolute_difference_in_changes_between_members_as_percent_of_their_mean_size": 115.6}}}]}